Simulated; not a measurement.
{"formula": "Rb3TeSe", "space_group": "P-6", "property": "effective masses", "method": {"name": "r²SCAN+rVV10 without spin–orbit coupling or phonons, as the bare bands' conductivity masses, averaged over each edge's carriers at 300 K", "program": "The DFT code and BoltzTraP2 26.3.1", "known_error": "In our tests against HSE06 with spin–orbit coupling, r²SCAN's mean masses were 8% off for the electrons of 12 semiconductors and 13% off for the holes of nine, which were mostly too light."}, "notes": ["A carrier's mass is the harmonic mean over directions.", "The distance to the next band is the least at one k-point, among the states within 0.1 eV of the edge.", "Spin–orbit coupling on its heavy atoms can change the masses markedly.", "Values are capped at 50 mₑ. A heavier mass is only rough, and the interpolation's noise can make it far too light.", "The remaining notes are on the crystal's structure and ground state.", "The gap in r²SCAN+rVV10 is typically 20 to 30% too narrow, by our tests."], "caution": "Some of these results are doubtful; see the notes after them.", "values": {"electron_mass_mₑ": 0.35, "electron_masses_by_direction_mₑ": {"in the ab plane": "over 50", "along c": 0.12}, "electron_density_of_states_mass_mₑ": 3.1, "effective_density_of_conduction_states_at_300_K_per_cm3": 1.4e+20, "conduction_bottom_at": "A", "distance_to_the_next_conduction_band_eV": 2.27, "hole_mass_mₑ": 2.1, "hole_masses_by_direction_mₑ": {"in the ab plane": "over 50", "along c": 0.71}, "hole_density_of_states_mass_mₑ": 7.1, "effective_density_of_valence_states_at_300_K_per_cm3": 4.7e+20, "valence_top_at": "M", "distance_to_the_next_valence_band_eV": 0.0}, "structure": {"cell": {"a": 9.126, "c": 5.725}, "sites": [["Rb", "3j", 0.0375, 0.4254, 0], ["Rb", "3k", 0.2823, 0.2423, 0.5], ["Te", "1a", 0, 0, 0], ["Te", "1d", "1/3", "2/3", 0.5], ["Se", "2i", "2/3", "1/3", 0.2894]], "relaxed_in": "r²SCAN+rVV10", "starting_structure": "a guess, made by putting other elements into another crystal's structure, and relaxing or resizing it with learned potentials"}, "ground_state": {"method": "r²SCAN+rVV10", "program": "dft", "energy_above_hull_meV_per_atom": 2, "magnetic_order": "none"}, "notes_on_the_results": {"notes": ["Electrons, whose edge lies at A: 170 mₑ in the ab plane and 0.12 along c, with a harmonic mean of 0.35. Their density-of-states mass, with all bands and valleys, is 3.12 mₑ. At the edge's own wavevector, the next band lies 2.49 eV higher. Among the states within 0.1 eV of the edge, that vertical distance falls to about 2.27 eV.", "Holes, whose edge lies at M: 61 mₑ in the ab plane and 0.71 along c, with a harmonic mean of 2.07. Their density-of-states mass, with all bands and valleys, is 7.10 mₑ. At the edge's own wavevector, the next band lies 0.04 eV lower. Among the states within 0.1 eV of the edge, that vertical distance falls to zero.", "With spin–orbit coupling the valence top is at K, so the holes' masses may differ from these.", "The remaining notes are on the crystal's structure and ground state.", "Learned potentials relaxed some other structures of this formula and put them higher, and DFT didn't calculate them, so one may still be lower."]}, "run_times": {"this_property": ["r²SCAN+rVV10 single point with band energies (10 atoms, 36 k-points, bands at 20 k-points): 8 s on 4 vCPUs (AMD EPYC).", "r²SCAN+rVV10 single point with band energies, 5 runs (10 atoms, 36 k-points): from 11 s (bands at 151 k-points) to 17 s (bands at 320 k-points) on 16 vCPUs (AMD EPYC), summing to 66 s.", "BoltzTraP2, band interpolation and Boltzmann transport (10 atoms, 5 bands, 625 irreducible k-points): 15 s on 4 vCPUs (Intel Xeon).", "Together these used 19 vCPU-minutes."]}}